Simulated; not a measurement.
{"material": "a (111) superlattice of perovskite SrTiO₃ and SrSnO₃, with 3 and 1 planes of cations in turn, stress-free", "wanted": "its energy against competing phases", "series": ["a (111) superlattice of perovskite SrTiO₃ and another oxide, with 3 and 1 planes of cations in turn, stress-free: that oxide changes", "a (111) superlattice of perovskite SrTiO₃ and SrSnO₃, stress-free: the number of planes of each changes"], "method": "Plane-wave PAW DFT in VASP 6.6.1 (a patched build, r10), at 0 K and without spin, in a neutral periodic cell, Sr₈Ti₆Sn₂O₂₄. It has a cutoff of 600 eV, mostly the GW potentials, a correction for Pulay stress, and 8 k-points, moved a quarter of a step off Γ. The learned potential PET-MAD searched for distortions from 34 shaken starts, and PBEsol relaxed its lowest 3 minima and went on from the lowest. Each functional relaxed the atoms and the lattice itself, and went on downhill wherever a vibration at Γ was unstable, alone or with a strain, whose stiffness was taken from the learned potential. So only distortions with this cell's period were tried. Each other phase has its own search and relaxations, in a cell and on a k-mesh of its own. HSE06's energies are for the r²SCAN+rVV10 structures, as PBEsol's on a fine k-mesh plus the hybrid's change from it on a coarse one.", "definitions": "A formula unit is that of the undoped host, SrTiO₃, with its share of any added or missing atoms. Energies have no zero-point or thermal part, and no surfaces. A cell's framework is the bonds of the cations on Ti's sites, up to 1.3 times each one's mean length. The cell counts as its phase while it keeps most of the ideal framework's bonds, gains few others, and keeps roughly its shape, so it may be tilted, distorted, or rebuilt around a dopant. Coordinations are Hoppe's effective ones. Other compounds of these elements, which weren't tried, may lie lower.", "known_errors": ["These energies have no check against measurements for such oxides.", "No superlattice has a check against measurements.", "In four cases, finer k-meshes moved these energies by up to 1.5 meV per formula unit (6% of that difference), and HSE06's by up to 4 meV (1% of that one).", "The learned potential slightly favours polar forms. Of the first 135 cells that were searched again from another seed, two ended lower, by 1 and 4 meV per formula unit. "], "a_formula_unit_could_split_into": {"perovskite SrTiO₃": 0.75, "perovskite SrSnO₃": 0.25}, "its energy over the compounds into which it could split, in meV per formula unit": {"r²SCAN+rVV10": 34.6, "PBEsol": 38.7, "LDA": 37.8, "HSE06": 41.8, "methods_agree_on_the_sign": "yes"}, "each_phase_in_r²SCAN+rVV10": {"perovskite": {"space_group": "C2/m", "a_b_c_A": [3.938, 3.938, 3.92], "volume_per_formula_unit_A3": 60.78, "mean_bond_A_and_coordination": {"Sr": [2.736, 10.9], "Ti": [1.956, 6.0], "Sn": [2.034, 6.0]}, "framework's_bonds": {"ideal": 48, "lost": 0, "new": 0}, "largest_shift_from_an_ideal_site_A": 0.27, "HSE06_gap_eV": 4.01}, "perovskite SrTiO₃": {"space_group": "Cc", "a_b_c_A": [3.899, 3.899, 3.894], "volume_per_formula_unit_A3": 59.2, "mean_bond_A_and_coordination": {"Sr": [2.743, 11.7], "Ti": [1.949, 5.9]}, "framework's_bonds": {"ideal": 24, "lost": 0, "new": 0}, "largest_shift_from_an_ideal_site_A": 0.13, "HSE06_gap_eV": 3.49}, "perovskite SrSnO₃": {"space_group": "Pnma", "a_b_c_A": [4.039, 4.039, 4.034], "volume_per_formula_unit_A3": 65.81, "mean_bond_A_and_coordination": {"Sr": [2.672, 8.4], "Sn": [2.057, 6.0]}, "framework's_bonds": {"ideal": 24, "lost": 0, "new": 0}, "largest_shift_from_an_ideal_site_A": 0.4, "HSE06_gap_eV": 3.63}}, "run_times": ["a search with the learned potential PET-MAD, 3 runs (20 to 40 atoms): 63 to 213 s each on 16 vCPUs (AMD EPYC, Intel Xeon).", "PBEsol relaxation in VASP, 4 runs (40 atoms): 468 to 917 s each on 32 vCPUs (AMD EPYC).", "PBEsol forces on displaced atoms in VASP, 3 runs (40 atoms): 1,638 to 2,169 s each on 32 vCPUs (AMD EPYC).", "r²SCAN+rVV10 relaxation in VASP (40 atoms): 1,210 s on 32 vCPUs (AMD EPYC).", "PBEsol permittivity and Born charges by perturbation theory in VASP, 2 runs (40 atoms): 3,071 to 4,049 s each on 32 vCPUs (AMD EPYC, Intel Xeon).", "r²SCAN+rVV10 forces on displaced atoms in VASP, 3 runs (40 atoms): 964 to 1,444 s each on 32 vCPUs (AMD EPYC).", "r²SCAN+rVV10 relaxation under constant forces in VASP (40 atoms): 1,023 s on 32 vCPUs (AMD EPYC).", "r²SCAN+rVV10 levels on a fine mesh in VASP (40 atoms): 844 s on 32 vCPUs (Intel Xeon).", "PBEsol relaxation under constant forces in VASP (40 atoms): 273 s on 32 vCPUs (Intel Xeon).", "PBEsol levels on a fine mesh in VASP, 2 runs (40 atoms): 524 to 889 s each on 32 vCPUs (AMD EPYC).", "LDA relaxation in VASP (40 atoms): 496 s on 32 vCPUs (AMD EPYC).", "LDA forces on displaced atoms in VASP, 3 runs (40 atoms): 281 to 1,211 s each on 32 vCPUs (AMD EPYC, Intel Xeon).", "LDA permittivity and Born charges by perturbation theory in VASP (40 atoms): 2,234 s on 32 vCPUs (Intel Xeon).", "LDA relaxation under constant forces in VASP (40 atoms): 413 s on 32 vCPUs (AMD EPYC).", "LDA levels on a fine mesh in VASP (40 atoms): 838 s on 32 vCPUs (AMD EPYC).", "HSE06 single point in VASP, 3 runs (20 to 40 atoms): 371 to 1,219 s each on 32 vCPUs (AMD EPYC, Intel Xeon).", "dielectric-dependent hybrid single point in VASP (40 atoms): 1,070 s on 32 vCPUs (AMD EPYC).", "PBEsol relaxation in VASP, 4 runs (20 atoms): 125 to 316 s each on 16 vCPUs (AMD EPYC, Intel Xeon).", "PBEsol forces on displaced atoms in VASP, 4 runs (20 atoms): 845 to 1,289 s each on 16 vCPUs (AMD EPYC).", "r²SCAN+rVV10 relaxation in VASP, 3 runs (20 atoms): 293 to 1,237 s each on 16 vCPUs (AMD EPYC).", "PBEsol permittivity and Born charges by perturbation theory in VASP, 2 runs (20 atoms): 1,308 to 2,349 s each on 16 vCPUs (AMD EPYC).", "r²SCAN+rVV10 forces on displaced atoms in VASP, 6 runs (20 atoms): 593 to 982 s each on 16 vCPUs (AMD EPYC).", "LDA relaxation in VASP, 2 runs (20 atoms): 261 to 856 s each on 16 vCPUs (AMD EPYC).", "LDA forces on displaced atoms in VASP, 4 runs (20 atoms): 135 to 669 s each on 16 vCPUs (AMD EPYC).", "PBEsol levels on a fine mesh in VASP, 2 runs (20 atoms): 176 to 277 s each on 16 vCPUs (AMD EPYC)."]}